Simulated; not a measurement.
{"formula": "CoNbTe5", "space_group": "Cmcm", "property": "orbital make-up of the electronic states", "method": {"name": "r²SCAN+rVV10, with Löwdin's projections of the states", "program": "our DFT code", "known_error": "In our tests on 61 crystals, our DFT code and VASP agreed within 0.05 eV on a centre and 1 point on a share nine times in ten, but another choice of orbitals often changes a share by 10 to 60% of itself, and typically moves a centre by 0.1 eV, or by 0.3 for an early metal's d and 0.7 for a metal's p."}, "notes": ["Our DFT code projects the states on free atoms' orbitals, made orthogonal by Löwdin's method, and our own script averages over energy, so counts and shares are approximate.", "A shell's centre is the mean energy of the middle 80% of its filled states, over all its element's atoms, and its marks are the means around their 10% and 90% points. Its count includes its share of the bonds, so a formally empty shell has one too.", "Energies are from the Fermi level, and states are counted down to −12 eV, or −17 for Nb 4d, Te 5s and Te 5p. A shell may have gaps between its marks, so its centre is a mean and needn't be a level. Weight in a distant band can pull a mark far out, and the centre too.", "Densities of states are of both spins, and are converged to about 5%, except beside narrow peaks and in dips. Those at the Fermi level are averaged over about 0.1 eV, so beside a steep edge they take in its tail.", "The rest of the states lies in shells that aren't named, such as most elements' outer s, or in no orbital, as between the atoms. Most metals' empty p shells aren't projected on, so their neighbours' counts and shares take in part of that weight.", "These states are calculated without spin–orbit coupling, which would split Te 5p."], "values": {"filled_shells": {"Co 3d": {"electrons_per_atom": 8.0, "centre_eV": -1.46, "lower_mark_eV": -3.5, "upper_mark_eV": -0.5}, "Nb 4d": {"electrons_per_atom": 4.3, "centre_eV": -2.53, "lower_mark_eV": null, "upper_mark_eV": -0.6}, "Te 5s": {"electrons_per_atom": 1.8, "centre_eV": -11.28, "lower_mark_eV": -12.6, "upper_mark_eV": -7.3}, "Te 5p": {"electrons_per_atom": 4.1, "centre_eV": -2.99, "lower_mark_eV": -5.4, "upper_mark_eV": -0.8}}, "states_at_the_fermi_level_per_eV_per_atom": 0.41, "mean_states_per_eV_per_atom_in_ranges_from_the_fermi_level": {"−1.5 to 0 eV": 1.03, "−0.3 to 0 eV": 0.52, "0 to 0.3 eV": 0.36, "0 to 1.5 eV": 0.35}, "shares_at_the_fermi_level_percent": {"Te 5p": 59, "Co 3d": 20, "Nb 4d": 16, "Te 5s": 2, "the rest": 3}, "states_at_the_fermi_level_per_eV_per_atom_of_its_element": {"Co 3d": 0.57, "Nb 4d": 0.46, "Te 5s": 0.01, "Te 5p": 0.34}}, "structure": {"cell": {"a": 3.622, "b": 13.152, "c": 15.273}, "sites": [["Co", "4a", 0, 0, 0], ["Nb", "4c", 0, 0.4838, 0.25], ["Te", "4c", 0, 0.8224, 0.25], ["Te", "8f", 0, 0.0968, 0.1416], ["Te", "8f", 0, 0.3916, 0.0712]], "relaxed_in": "r²SCAN+rVV10", "starting_structure": "a guess, made by putting other elements into another crystal's structure, and relaxing or resizing it with learned potentials"}, "ground_state": {"method": "r²SCAN+rVV10", "program": "our DFT code", "energy_above_hull_meV_per_atom": 29, "magnetic_order": "none"}, "notes_on_the_results": {"notes": ["Part of Nb 4d lies far down, among the s bands, which pull its lower mark down to −7.6 eV, so that isn't given as a value.", "Within 1.5 eV of the Fermi level the density of states, per eV and atom and averaged over about 0.1 eV, is highest (1.86) at −0.85 eV. It stays above half of that from −1.23 to −0.53 eV. Within 1.5 eV of the Fermi level it is lowest (0.24) at +0.50 eV."]}, "run_times": {"this_property": ["Our DFT code, r²SCAN+rVV10 single point with density of states (14 atoms, 300 k-points, 1,805-point k-mesh for the density of states): 1.7 min on 16 vCPUs (AMD EPYC)."]}}